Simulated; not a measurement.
{"reaction": "WH3Cl3 + SiH4 → WH4Cl2 + SiH3Cl", "what": "Exchange of ligands in the gas: Cl on W changes places with H on the Si of SiH4.", "about": "One reaction of two uncharged molecules in the gas. The first is a precursor for atomic layer or chemical vapour deposition, a fragment of one or the product of its earlier exchanges, and the other a co-reactant, etchant, by-product or radical that it may meet. Such reactions run where doses overlap, and are only analogues of those on a surface. The reaction was listed by rule, so the same pair may react faster in another way, and its molecules may never have been made. Each is taken as a monomer, though some, such as BH3 and many of Al's, dimerise. Formulas show which atoms are joined, and no multiple bonds.", "method": {"program": "PySCF 2.15.1, in Gaussian basis sets with density fitting. Elements beyond Kr have scalar-relativistic core potentials, and lighter ones no relativity.", "search": "The learned potential OrbMol-v2 searched each molecule's shapes, conformers and spins. It sought the path from random guesses with the bonds half made, and by drawing the free molecules together, and followed each saddle down on both sides. Isomers of one complex are taken to interconvert freely.", "structures": "The lowest few forms of each molecule and the lowest path's saddles were relaxed in ωB97X-D3(BJ), in def2-TZVP with def2-SVP on C and H. So were that path's intermediates, and the reactants' complex and the deepest one where the potential binds them by over 34 kJ/mol, in one whole spin. That functional also gave the harmonic vibrations (by finite differences), the dipoles, the Mayer bond orders and the Hirshfeld charges, whose free atoms are spherical, spin-restricted Hartree–Fock ones.", "energies": "Single points on those structures in def2-TZVPD, with no counterpoise correction. ωB97M-V is the main method, and each molecule has the spin that is lowest in it. Open shells are unrestricted, and so is a singlet saddle, pair's complex or molecule with a partly filled d shell, where ωB97X-D3(BJ) finds that lower. Those states were tested for stability only in that functional, from which the others start. The d⁰ molecules of Cr, Ru and Os were tested too, unless a doubt says otherwise, but are taken as open shells only where all four functionals prefer that by 8 kJ/mol or more, since exact exchange favours it. Other singlet molecules are restricted and untested. r²SCAN has no exact exchange, and usually puts barriers too low. Spin–orbit coupling is left out, but for the levels of free O, OH and halogen atoms, which are from separate first-order PBE0 runs in our DFT code.", "CCSD(T)": "On restricted Hartree–Fock orbitals with a frozen core, in def2-TZVPP, plus MP2's change on going to def2-QZVPP. It isn't extrapolated to a complete basis. Transition metals' outer s and p shells, and the d shells of Ga to Br and In to I, are correlated in these valence bases with no counterpoise correction, which overbinds their saddles and complexes (by up to 26 kJ/mol, or 39%, in a few tests in MP2).", "thermal_terms": "Ideal gases at 1 bar, of rigid rotors with unscaled harmonic vibrations, each in one conformer. The entropy of modes under about 100 cm⁻¹ is damped by Grimme's formula. All the methods share these terms.", "rates": "Transition-state theory from the free reactants over each saddle, with Eckart's tunnelling. That is in series with their meeting, as hard spheres 5 Å across, and with the products' parting, by detailed balance with such a meeting (or for a single product, with its falling apart at kT/h). They're forward rates, in the limit of high pressure, with any complex in a steady state. An error of 10 kJ/mol changes one eightfold at 300 °C. The shared entropies' error can be tenfold too, and isn't in the spread."}, "known_errors": ["Against measurements on small molecules, ωB97M-V missed three of our five marks. Its reaction enthalpies are off by 7 kJ/mol on average (8%) in 27 cases with no transition metal, which passed, and by 20 (24%) in 14 with one, which missed. Its 16 rates of abstraction are off threefold on average, which passed. Its 12 other rates are off twentyfold, and their changes between like cases by 106%, which missed. The worst are its only two of transition metals: Ti(NMe2)4 with NH3 is ten million times too slow, for no known reason, and Fe(CO)4 with H2, which changes spin, 20,000 times too fast. Its 20 activation energies are off by 7 kJ/mol (42%), which missed. In that order CCSD(T), which lacks that Ti case, is off by 6%, 16%, elevenfold, eightfold and 21%. Four more cases have no calculated rate. Nearly all the rates are of silanes and germanes, and none is of Mo, W, Ru, Rh or Ir, nor of an exchange between centres, a silylation, an addition to an oxo or a transfer of O.", "In 47 random cases with a rate, most of them small, a separate search from other random starts gave one over ten times higher in 1 (2%), by 300,000 times, and over ten times lower in 2.", "DFT refines only the potential's lowest saddle for a stage, unless that fails. "], "molecules": {"WH3Cl3": {"search": "This form is from a further search, which made its ligands change places. It's 38 kJ/mol under the first search's in ωB97M-V.", "spin": "singlet", "reacting_bonds": ["W–Cl 2.26 Å, order 1.15"], "charges_e": ["W +0.44"], "dipole_D": 0.54, "symmetry_number": 3}, "SiH4": {"spin": "singlet", "reacting_bonds": ["Si–H 1.48 Å, order 0.96"], "charges_e": ["Si +0.29"], "dipole_D": 0.0, "symmetry_number": 12}, "WH4Cl2": {"search": "This form is from a further search, which started from its ligands in random directions. It's 21 kJ/mol under the first search's in ωB97M-V, from which the path was sought.", "spin": "singlet", "reacting_bonds": ["W–H 1.67 Å, order 0.90"], "charges_e": ["W +0.42"], "dipole_D": 0.42, "symmetry_number": 1}, "SiH3Cl": {"spin": "singlet", "reacting_bonds": ["Si–Cl 2.05 Å, order 1.13"], "charges_e": ["Si +0.34"], "dipole_D": 1.34, "symmetry_number": 3}}, "reaction_enthalpy_at_298_K_kJ_mol": {"ωB97M-V": 16.4, "PW6B95-D3(BJ)": 24.7, "PBE0-D3(BJ)": 23.4, "r²SCAN-D4": 28.1, "CCSD(T)": 21.9, "range": "11.7 kJ/mol, 51% of their mean size", "signs": "agree"}, "of_which_zero_point_kJ_mol": 1.9, "reaction_entropy_at_298_K_J_mol_K": 25.7, "ωB97M-V_reaction_free_energy_at_1_bar_kJ_mol": {"100 °C": 6.6, "200 °C": 3.9, "300 °C": 1.1, "400 °C": -1.7}, "paths": [{"whole_spin": "singlet", "tries": 192, "path": "The lowest found. A lower one may exist.", "stages": [{"saddle_between": "the reactants' complex and the products' complex, by descents in DFT", "imaginary_mode_cm-1": "261i", "enthalpy_over_the_free_reactants_at_298_K_kJ_mol": {"ωB97M-V": 62.0, "PW6B95-D3(BJ)": 59.6, "PBE0-D3(BJ)": 55.6, "r²SCAN-D4": 62.0, "CCSD(T)": 63.2, "range": "7.6 kJ/mol, 13% of their mean size", "signs": "agree"}, "of_which_zero_point_kJ_mol": 8.0, "entropy_at_298_K_J_mol_K": -141.3, "parting": ["W–Cl 2.41 Å, order 0.64", "Si–H 1.72 Å, order 0.38"], "forming": ["W–H 1.76 Å, order 0.51", "Si–Cl 2.34 Å, order 0.63"], "other_bonds_between_the_two": ["W–Si 3.06 Å, order 0.22"], "charge_on_the_first_reactants_atoms_e": -0.05, "structure_Å": "W 0.00 0.00 0.00; Cl -1.70 1.40 0.69; Cl 1.71 0.71 1.31; Cl -0.29 0.89 -2.23; H -0.41 -1.38 -0.86; H -1.00 -1.10 0.73; H 0.65 -1.44 0.51; Si 1.90 0.06 -2.40; H 2.05 1.09 -3.46; H 1.75 -1.27 -3.03; H 1.32 -0.67 -0.95; H 3.13 0.24 -1.58"}], "lowest_complexes_found": [{"what": "the products' complex", "enthalpy_over_the_free_reactants_at_298_K_kJ_mol": {"ωB97M-V": 8.2, "PW6B95-D3(BJ)": 14.1, "PBE0-D3(BJ)": 15.9, "r²SCAN-D4": 20.7, "range": "12.5 kJ/mol, 85% of their mean size", "signs": "agree"}, "entropy_at_298_K_J_mol_K": -128.4, "parting": ["W–Cl 2.68 Å, order 0.35", "Si–H 2.55 Å, order 0.03"], "forming": ["W–H 1.67 Å, order 0.92", "Si–Cl 2.09 Å, order 0.96"], "charge_on_the_first_reactants_atoms_e": -0.12}]}], "rates": {"°C": [100, 200, 300, 400], "log10_rate_constant_cm3_per_molecule_and_s": {"ωB97M-V": [-22.5, -20.5, -19.2, -18.3], "PW6B95-D3(BJ)": [-22.2, -20.3, -19.0, -18.1], "PBE0-D3(BJ)": [-21.6, -19.8, -18.6, -17.8], "r²SCAN-D4": [-22.5, -20.5, -19.2, -18.3], "CCSD(T)": [-22.7, -20.7, -19.3, -18.4], "range": [1.1, 0.9, 0.7, 0.6]}, "ωB97M-V_log10_chance_per_collision": [-13.1, -11.2, -9.9, -9.0], "ωB97M-V_limited_at_300_°C_by": "a saddle", "ωB97M-V_tunnelling_factor_at_the_highest_saddle": [1.0, 1.0, 1.0, 1.0]}, "run_times": ["search over shapes, conformers and spins, with the learned potential OrbMol-v2, 4 runs (5 to 7 atoms): 12 to 27 s each on 4 vCPUs (AMD EPYC, Intel Xeon).", "ωB97X-D3(BJ) relaxations and vibrations, and single points in four functionals, in PySCF, 4 runs (7 atoms): 278 to 413 s each on 8 vCPUs (AMD EPYC, Intel Xeon).", "search for forms with the ligands in other places, with the learned potential OrbMol-v2, 3 runs (7 atoms): 19 to 32 s each on 4 vCPUs (AMD EPYC, Intel Xeon).", "ωB97X-D3(BJ) relaxations and vibrations, and single points in four functionals, in PySCF, 3 runs (5 to 7 atoms): 24 to 285 s each on 4 vCPUs (AMD EPYC, Intel Xeon).", "search for a reaction's path, with the learned potential OrbMol-v2, 2 runs (12 atoms): 268 to 339 s each on 16 vCPUs (AMD EPYC, Intel Xeon).", "ωB97X-D3(BJ) saddle search and vibrations, and single points in four functionals, in PySCF (12 atoms): 986 s on 8 vCPUs (AMD EPYC).", "ωB97X-D3(BJ) relaxation of a complex, its vibrations, and single points in four functionals, in PySCF (12 atoms): 741 s on 8 vCPUs (AMD EPYC).", "CCSD(T) in a triple-zeta basis, and MP2 in that and a quadruple-zeta one, in PySCF (12 atoms): 1,310 s on 16 vCPUs (AMD EPYC).", "CCSD(T) in a triple-zeta basis, and MP2 in that and a quadruple-zeta one, in PySCF, 2 runs (7 atoms): 218 to 504 s each on 8 vCPUs (AMD EPYC).", "CCSD(T) in a triple-zeta basis, and MP2 in that and a quadruple-zeta one, in PySCF, 2 runs (5 atoms): 24 to 38 s each on 4 vCPUs (AMD EPYC)."]}